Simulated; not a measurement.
{"series": "The ideal strength of D0₂₂ crystals in shear on (0 0 1) along [0 1 0]", "what_changes": "the crystal", "about": "These values are gathered from the members' own records, and the series may have further members that aren't given here. A pair of members is compared in the methods that have both. The methods disagree on it if two put it in opposite orders, each by more than any stated margin, and it's otherwise too close to tell if one is within that margin. Signs are counted likewise. A percentage is null where the mean size is within the margin. Agreement between methods doesn't show that they're right.", "quantities": [{"quantity": "the peak stress, in GPa", "methods_and_checks": ["The ideal strength is the first peak of the true stress against the engineering strain, along a path that keeps the cell's periodicity and the symmetry that the load leaves. It is an upper bound for a crystal with no defects, and real ones usually fail far below it. Each functional followed its own path in VASP 6.6.1 (a patched build). On the cases calculated so far, the main method missed its check against published measurements, most of them taken from abstracts or at second hand: a crystal's lowest limit in shear differed from the stress at an indenter's first pop-in by 38% (1.9 GPa) at the median of 22 crystals, and was the higher in 12, and the order was right in 83% of the pairs whose measurements differ by over 30%."], "members": [{"member": "D0₂₂ TiAl3", "r2SCAN": 17.0, "PBEsol": 15.8, "RPBE": 14.1}, {"member": "D0₂₂ VAl3", "note": "In r²SCAN the path becomes unstable at about 21.1% strain and 18.7 GPa, which is 95% of its highest stress, by a soft phonon at q = (0.5, 0.5, 0). Beyond that the crystal would leave this path. It may fail there, or turn into a less symmetric form that carries more, which wasn't followed.", "r2SCAN": 19.8, "PBEsol": 17.5, "RPBE": 15.9}, {"member": "D0₂₂ NbAl3", "note": "In r²SCAN the path becomes unstable at about 24.1% strain and 20.0 GPa, which is 94% of its highest stress, by a soft phonon at q = (0.5, 0.5, 0). Beyond that the crystal would leave this path. It may fail there, or turn into a less symmetric form that carries more, which wasn't followed.", "r2SCAN": 21.3, "PBEsol": 19.5, "RPBE": 17.7}, {"member": "D0₂₂ TaAl3", "note": "In r²SCAN the path becomes unstable at about 21.4% strain and 18.2 GPa, which is 92% of its highest stress, by a soft phonon at q = (0.5, 0.5, 0). Beyond that the crystal would leave this path. It may fail there, or turn into a less symmetric form that carries more, which wasn't followed.", "r2SCAN": 19.8, "PBEsol": 17.8, "RPBE": 16.0}], "agreement": {"margin": 0.2, "all methods": {"on_each_member's_sign": {"agree": 4, "disagree": 0}, "on_each_pair's_order": {"agree": 5, "disagree": 0, "too_close_to_tell": 1}}, "PBEsol against r2SCAN": {"on_each_member's_sign": {"agree": 4, "disagree": 0}, "on_each_pair's_order": {"agree": 5, "disagree": 0, "too_close_to_tell": 1}, "mean_difference": -1.83, "mean_absolute_difference_as_percent_of_the_mean_size": 9.4, "mean_absolute_difference_in_changes_between_members_as_percent_of_their_mean_size": 27.1}, "RPBE against r2SCAN": {"on_each_member's_sign": {"agree": 4, "disagree": 0}, "on_each_pair's_order": {"agree": 5, "disagree": 0, "too_close_to_tell": 1}, "mean_difference": -3.55, "mean_absolute_difference_as_percent_of_the_mean_size": 18.2, "mean_absolute_difference_in_changes_between_members_as_percent_of_their_mean_size": 24.8}}}, {"quantity": "the strain at the peak, in per cent", "methods_and_checks": ["The ideal strength is the first peak of the true stress against the engineering strain, along a path that keeps the cell's periodicity and the symmetry that the load leaves. It is an upper bound for a crystal with no defects, and real ones usually fail far below it. Each functional followed its own path in VASP 6.6.1 (a patched build). On the cases calculated so far, the main method missed its check against published measurements, most of them taken from abstracts or at second hand: a crystal's lowest limit in shear differed from the stress at an indenter's first pop-in by 38% (1.9 GPa) at the median of 22 crystals, and was the higher in 12, and the order was right in 83% of the pairs whose measurements differ by over 30%."], "members": [{"member": "D0₂₂ TiAl3", "r2SCAN": 22.8, "PBEsol": 22.8, "RPBE": 22.8}, {"member": "D0₂₂ VAl3", "note": "In r²SCAN the path becomes unstable at about 21.1% strain and 18.7 GPa, which is 95% of its highest stress, by a soft phonon at q = (0.5, 0.5, 0). Beyond that the crystal would leave this path. It may fail there, or turn into a less symmetric form that carries more, which wasn't followed.", "r2SCAN": 26.8, "PBEsol": 26.3, "RPBE": 26.4}, {"member": "D0₂₂ NbAl3", "note": "In r²SCAN the path becomes unstable at about 24.1% strain and 20.0 GPa, which is 94% of its highest stress, by a soft phonon at q = (0.5, 0.5, 0). Beyond that the crystal would leave this path. It may fail there, or turn into a less symmetric form that carries more, which wasn't followed.", "r2SCAN": 31.5, "PBEsol": 31.5, "RPBE": 31.5}, {"member": "D0₂₂ TaAl3", "note": "In r²SCAN the path becomes unstable at about 21.4% strain and 18.2 GPa, which is 92% of its highest stress, by a soft phonon at q = (0.5, 0.5, 0). Beyond that the crystal would leave this path. It may fail there, or turn into a less symmetric form that carries more, which wasn't followed.", "r2SCAN": 30.0, "PBEsol": 28.0, "RPBE": 28.0}], "agreement": {"margin": 2.0, "all methods": {"on_each_member's_sign": {"agree": 4, "disagree": 0}, "on_each_pair's_order": {"agree": 4, "disagree": 0, "too_close_to_tell": 2}}, "PBEsol against r2SCAN": {"on_each_member's_sign": {"agree": 4, "disagree": 0}, "on_each_pair's_order": {"agree": 4, "disagree": 0, "too_close_to_tell": 2}, "mean_difference": -0.625, "mean_absolute_difference_as_percent_of_the_mean_size": 2.3, "mean_absolute_difference_in_changes_between_members_as_percent_of_their_mean_size": 22.2}, "RPBE against r2SCAN": {"on_each_member's_sign": {"agree": 4, "disagree": 0}, "on_each_pair's_order": {"agree": 4, "disagree": 0, "too_close_to_tell": 2}, "mean_difference": -0.6, "mean_absolute_difference_as_percent_of_the_mean_size": 2.2, "mean_absolute_difference_in_changes_between_members_as_percent_of_their_mean_size": 21.8}}}]}